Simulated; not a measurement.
{"formula": "MgRhGa2", "space_group": "P2_1/c", "property": "orbital make-up of the electronic states", "method": {"name": "r²SCAN, with Löwdin's projections of the states", "program": "our DFT code", "known_error": "In our tests on 61 crystals, our DFT code and VASP agreed within 0.05 eV on a centre and 1 point on a share nine times in ten, but another choice of orbitals often changes a share by 10 to 60% of itself, and typically moves a centre by 0.1 eV, or by 0.3 for an early metal's d and 0.7 for a metal's p."}, "notes": ["Our DFT code projects the states on free atoms' orbitals, made orthogonal by Löwdin's method, and our own script averages over energy, so counts and shares are approximate.", "A shell's centre is the mean energy of the middle 80% of its filled states, over all its element's atoms, and its marks are the means around their 10% and 90% points. Its count includes its share of the bonds, so a formally empty shell has one too.", "Energies are from the Fermi level, and states are counted down to −12 eV, or −17 for Ga 4s and Ga 4p. A shell may have gaps between its marks, so its centre is a mean and needn't be a level. Weight in a distant band can pull a mark far out, and the centre too.", "Densities of states are of both spins, and are converged to about 5%, except beside narrow peaks and in dips. Those at the Fermi level are averaged over about 0.1 eV, so beside a steep edge they take in its tail.", "The rest of the states lies in shells that aren't named, such as most elements' outer s, or in no orbital, as between the atoms. Most metals' empty p shells aren't projected on, so their neighbours' counts and shares take in part of that weight."], "caution": "The crystal's structure or ground state is in some doubt; see the notes after the results.", "structure": {"cell": {"a": 5.202, "b": 7.426, "c": 8.172, "beta": 124.58}, "sites": [["Mg", "4e", 0.1912, 0.0469, 0.3038], ["Rh", "4e", 0.287, 0.1018, 0.6923], ["Ga", "4e", 0.22, 0.7275, 0.0836], ["Ga", "4e", 0.3731, 0.1347, 0.0314]], "relaxed_in": "r²SCAN", "starting_structure": "a guess, made by putting other elements into another crystal's structure, and relaxing or resizing it with learned potentials"}, "values": {"filled_shells": {"Rh 4d": {"electrons_per_atom": 8.5, "centre_eV": -3.01, "lower_mark_eV": -4.9, "upper_mark_eV": -1.5}, "Ga 4s": {"electrons_per_atom": 1.2, "centre_eV": -6.98, "lower_mark_eV": -9.8, "upper_mark_eV": -2.4}, "Ga 4p": {"electrons_per_atom": 2.4, "centre_eV": -3.72, "lower_mark_eV": -7.9, "upper_mark_eV": -0.7}}, "states_at_the_fermi_level_per_eV_per_atom": 0.23, "mean_states_per_eV_per_atom_in_ranges_from_the_fermi_level": {"−1.5 to 0 eV": 0.38, "−0.3 to 0 eV": 0.23, "0 to 0.3 eV": 0.28, "0 to 1.5 eV": 0.26}, "shares_at_the_fermi_level_percent": {"Ga 4p": 50, "Rh 4d": 33, "Ga 4s": 7, "the rest": 10}, "states_at_the_fermi_level_per_eV_per_atom_of_its_element": {"Rh 4d": 0.29, "Ga 4s": 0.033, "Ga 4p": 0.23}}, "ground_state": {"method": "r²SCAN", "program": "our DFT code", "energy_above_hull_meV_per_atom": 0, "magnetic_order": "none"}, "notes_on_the_results": {"notes": ["Within 1.5 eV of the Fermi level the density of states, per eV and atom and averaged over about 0.1 eV, is highest (0.54) at −1.15 eV. Within 1.5 eV of the Fermi level it is lowest (0.19) at −0.05 eV.", "The remaining notes are on the crystal's structure and ground state.", "Learned potentials relaxed some other structures of this formula and put them higher, and DFT didn't calculate them, so one may still be lower."]}, "run_times": {"this_property": ["Our DFT code, r²SCAN single point with density of states (16 atoms, 210 k-points, 1,170-point k-mesh for the density of states): 56 s on 16 vCPUs (AMD EPYC)."]}}